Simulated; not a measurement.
{"material": "Cmc2₁ Bi₂GeO₅(100) on P2₁/m HfSe₃(001)", "family": "junctions of semiconductors and insulators", "design": {"substrate": "HfSe3", "film": "Bi2GeO5", "fit": 1}, "method": "One abrupt interface between two stoichiometric slabs in vacuum, at 0 K, with the film strained to the substrate. Indices are on the axes of each space group's standard setting. Each crystal was relaxed beforehand in r²SCAN+rVV10 in VASP. The learned potential PET-MAD ranked its faces and endings, and with D3 chose the arrangement, and but for magnetic metals and some other magnets set the film's thinning and inner displacements and each slab's far face, which DFT holds as they are. r²SCAN+rVV10 in our DFT code (PAW, 480 eV, dipole correction) relaxed up to 6 Å on each side of the interface, and the same atoms of each slab alone, for up to three pairs of endings. The values are those of the pair with the highest work of separation less the cost of its two cuts, which is the potential's less what the bare slabs gain in DFT. Band edges are those of the unstrained bulk crystals in HSE06, plus any spin–orbit shift, lined up by the atoms' potentials in each slab's middle, and followed to the interface along any field there. The spin–orbit shifts of Bi₂GeO₅ are HSE06's own, on that build. They're how far the whole zone's edges move, against the mean potential, when the coupling is turned on. The spin–orbit shifts of HfSe₃ are from r²SCAN in VASP.", "check_against_measurements": {"summary": "The valence offsets were compared with published measurements on 103 pairs, whatever face was measured, and the conduction offsets on 40, many of them derived from measured gaps. They were 0.91 and 0.93 eV off (root mean square). Half of the valence offsets were within 0.38 eV, but 19 missed by over 1 eV, and the worst by 3.9 eV. Sorted afterwards, those with a face that is said to be made neutral by a partly filled plane, or with a warning of a field, did no better than predicting no change, and those with a gap of over 6 eV were about 1.2 eV off. The work and the dipole are unchecked. About a fifth of the library was added after this comparison: most of its magnets, ordered alloys and semimetals, every crystal of over 24 atoms, and those with Pr, Nd or a noble gas.", "properties": {"valence offset": {"bar": "missed, with a mean error in a change of 0.92 eV, against a bar of 0.35 and 1.76 for predicting no change", "least_change_taken_as_resolved": "0.95 eV"}, "conduction offset": {"bar": "missed, with a mean error in a change of 0.70 eV, against a bar of 0.35 and 1.42 for predicting no change", "least_change_taken_as_resolved": "0.95 eV"}}}, "known_limit": "Our DFT code often warns that a k-mesh, which is shifted off Γ, lacks the crystal's symmetry. For 107 bulk crystals with that warning, the HSE06 gaps were within 0.1 eV of VASP's. Its effect on the slabs is untested.", "warnings": ["Nothing tests how far the two crystals would react in time, or whether this interface could be grown. Other faces, endings or oxygen contents can give very different values."], "caution": "Some of these results are doubtful; see the notes after them.", "substrate": {"formula": "HfSe3", "space_group": "P2_1/m", "lattice_lengths_A": [5.377, 3.723, 9.495], "face": "(001)", "cells_in_the_ending": 1, "outer_planes_before_relaxing": "Se₂, Hf at 1.6 Å, Se at 2.6 Å", "on_the_relaxed_bare_face": "each element's outermost atom lies at a depth of 0.0 Å for Se and 1.6 Å for Hf", "hse06_gap_eV": 0.81, "r2scan_rvv10_gap_without_spin_orbit_coupling_eV": 0.45, "spin_orbit_coupling_included": true, "bare_ionisation_energy_eV": 5.64, "bare_electron_affinity_eV": 4.84}, "film": {"formula": "Bi2GeO5", "space_group": "Cmc2_1", "lattice_lengths_A": [15.671, 5.484, 5.356], "face": "(100)", "cells_in_the_ending": 1, "outer_planes_before_relaxing": "O₂, Bi₂ at 1.3 Å, O₂ at 2.4 Å (the cut goes through a plane of O₄, and leaves it partly filled, with O₂)", "on_the_relaxed_bare_face": "each element's outermost atom lies at a depth of 0.0 Å for O, 0.9 Å for Bi and 3.5 Å for Ge", "note": "The lattice lengths are the unstrained crystal's, and the bare levels the strained film's.", "hse06_gap_eV": 3.43, "r2scan_rvv10_gap_without_spin_orbit_coupling_eV": 2.92, "spin_orbit_coupling_included": true, "bare_ionisation_energy_eV": 8.17, "bare_electron_affinity_eV": 4.74}, "fit": "2 cells of Bi₂GeO₅(100) on 3 of HfSe₃(001), with [001] along [100], in 60.1 Å² and 168 atoms; the film is strained by +1.8% and +0.4% in the plane and −0.8% along its normal", "values": {"valence_offset_eV": -2.17, "conduction_offset_eV": 0.45, "work_of_separation_J_per_m2": 0.3, "shortest_distance_across_A": 3.15, "interface_dipole_eV": 0.35, "alignment": "straddling (type I), with the lower conduction edge in HfSe₃ and the higher valence edge in HfSe₃"}, "standard_errors": {}, "definitions": {"valence_offset_eV": "The film's valence edge less the substrate's.", "conduction_offset_eV": "The film's conduction edge less the substrate's.", "work_of_separation_J_per_m2": "The energy to part the interface into two relaxed slabs, with the film still strained.", "shortest_distance_across_A": "The shortest distance between an atom of the substrate and one of the film.", "interface_dipole_eV": "How far joining raises the film's levels against the substrate's, from where a common vacuum level puts them."}, "search": ["the learned potential PET-MAD, with D3's dispersion, relaxed 32 placings, and has a work of separation of 0.28 J/m² for this one", "HfSe₃ ends, before relaxing and in one cell of its face, in Se₂, Hf at 1.6 Å, Se at 2.6 Å", "Bi₂GeO₅ ends, before relaxing and in one cell of its face, in O₂, Bi₂ at 1.3 Å, O₂ at 2.4 Å (the cut goes through a plane of O₄, and leaves it partly filled, with O₂)"], "other_endings": [], "bonding": "shortest distance across 3.15 Å (O–Se, the film's atom first); contacts within 1.17 times their covalent radii and 0.7 Å of both atoms' shortest: none", "structure": {"cell_A": [[0.0, 5.377, 0.0], [-11.169, 0.0, 0.0], [0.0, 0.0, 64.0]], "symbols": "Se Se Hf Se Se Hf Se Se Se Se Hf Se Se Hf Se Se Se Se Hf Se Se Hf Se Se Se Se Hf Se Se Hf Se Se Se Se Hf Se Se Hf Se Se Se Se Hf Se Se Hf Se Se Se Se Hf Se Se Hf Se Se Se Se Hf Se Se Hf Se Se Se Se Hf Se Se Hf Se Se O O Bi Bi O O Ge Ge O O O O Bi Bi O O O O Bi Bi O O Ge Ge O O O O Bi Bi O O O O Bi Bi O O Ge Ge O O O O Bi Bi O O O O Bi Bi O O Ge Ge O O O O Bi Bi O O O O Bi Bi O O Ge Ge O O O O Bi Bi O O O O Bi Bi O O Ge Ge O O O O Bi Bi O O", "substrate_atoms": 72, "positions_from_the_learned_potential_A": [[-6.51, 5.16, 6.79], [-6.52, 2.14, 6.81], [-4.66, 0.96, 8.41], [-4.65, 3.65, 9.4], [-6.52, 0.96, 10.38], [-6.52, 3.65, 11.37], [-4.65, 2.45, 12.97], [-4.65, 4.82, 13.0], [-6.52, 1.01, 16.21], [-6.52, 3.38, 16.24], [-4.65, 2.18, 17.84], [-4.65, 4.88, 18.82], [-6.52, 2.18, 19.81], [-6.52, 4.88, 20.79], [-4.65, 3.68, 22.38], [-4.65, 0.67, 22.42], [-6.52, 2.24, 25.63], [-6.52, 4.61, 25.66], [-4.65, 3.42, 27.26], [-4.65, 0.73, 28.22], [-6.51, 3.41, 29.21], [-6.51, 0.73, 30.19], [-4.68, 4.89, 31.73], [-4.62, 1.86, 31.8], [-2.79, 5.16, 6.79], [-2.8, 2.14, 6.81], [-0.93, 0.96, 8.41], [-0.93, 3.65, 9.4], [-2.79, 0.96, 10.38], [-2.79, 3.65, 11.37], [-0.93, 2.45, 12.97], [-0.93, 4.82, 13.0], [-2.79, 1.01, 16.21], [-2.79, 3.38, 16.24], [-0.93, 2.18, 17.84], [-0.93, 4.88, 18.82], [-2.79, 2.18, 19.81], [-2.79, 4.88, 20.79], [-0.93, 3.68, 22.38], [-0.93, 0.67, 22.42], [-2.79, 2.24, 25.63], [-2.79, 4.61, 25.66], [-0.93, 3.42, 27.26], [-0.91, 0.71, 28.24], [-2.79, 3.4, 29.22], [-2.79, 0.7, 30.2], [-0.93, 4.99, 31.96], [-0.96, 1.96, 31.73], [-10.24, 5.16, 6.79], [-10.24, 2.14, 6.81], [-8.38, 0.96, 8.41], [-8.38, 3.65, 9.4], [-10.24, 0.96, 10.38], [-10.24, 3.65, 11.37], [-8.38, 2.45, 12.97], [-8.38, 4.82, 13.0], [-10.24, 1.01, 16.21], [-10.24, 3.38, 16.24], [-8.38, 2.18, 17.84], [-8.38, 4.88, 18.82], [-10.24, 2.18, 19.81], [-10.24, 4.88, 20.79], [-8.38, 3.68, 22.38], [-8.38, 0.67, 22.42], [-10.24, 2.24, 25.63], [-10.24, 4.61, 25.66], [-8.38, 3.42, 27.26], [-8.39, 0.73, 28.24], [-10.24, 3.41, 29.24], [-10.24, 0.73, 30.25], [-8.34, 4.89, 31.75], [-8.37, 1.86, 31.91], [-5.27, 3.04, 57.21], [-9.67, 0.35, 57.2], [-5.7, 4.86, 56.29], [-9.26, 2.17, 56.28], [-5.21, 1.43, 54.83], [-9.76, 4.12, 54.82], [-8.54, 4.59, 53.68], [-6.43, 1.9, 53.69], [-7.87, 0.84, 53.96], [-7.09, 3.53, 53.95], [-9.11, 4.45, 52.05], [-5.84, 1.75, 52.06], [-9.02, 2.16, 51.04], [-5.89, 4.86, 51.06], [-10.2, 0.69, 49.78], [-4.74, 3.37, 49.79], [-7.53, 3.37, 49.78], [-7.4, 0.69, 49.78], [-8.68, 4.86, 48.5], [-6.23, 2.16, 48.52], [-8.43, 1.68, 47.4], [-6.51, 4.4, 47.41], [-5.72, 4.66, 45.9], [-9.23, 1.97, 45.9], [-5.16, 0.99, 45.9], [-9.79, 3.67, 45.9], [-6.51, 4.4, 44.38], [-8.43, 1.68, 44.39], [-6.23, 2.16, 43.27], [-8.68, 4.86, 43.29], [-7.4, 0.69, 42.01], [-7.54, 3.37, 42.01], [-4.74, 3.37, 42.01], [-10.2, 0.69, 42.01], [-5.89, 4.86, 40.73], [-9.02, 2.16, 40.75], [-5.89, 1.78, 39.75], [-9.11, 4.46, 39.72], [-8.55, 4.59, 38.08], [-6.44, 1.9, 38.11], [-7.86, 0.84, 37.79], [-7.11, 3.53, 37.79], [-9.77, 4.12, 36.95], [-5.18, 1.39, 37.03], [-9.23, 2.18, 35.47], [-5.7, 4.85, 35.56], [-9.67, 0.36, 34.57], [-5.32, 2.99, 34.68], [-10.86, 3.04, 57.21], [-4.09, 0.35, 57.2], [-0.11, 4.86, 56.29], [-3.67, 2.17, 56.28], [-10.79, 1.43, 54.83], [-4.17, 4.12, 54.82], [-2.95, 4.59, 53.68], [-0.84, 1.9, 53.69], [-2.28, 0.84, 53.96], [-1.51, 3.53, 53.95], [-3.53, 4.45, 52.05], [-0.25, 1.75, 52.06], [-3.44, 2.16, 51.04], [-0.3, 4.86, 51.06], [-4.61, 0.69, 49.78], [-10.33, 3.37, 49.79], [-1.95, 3.37, 49.78], [-1.82, 0.69, 49.78], [-3.09, 4.86, 48.5], [-0.64, 2.16, 48.52], [-2.84, 1.68, 47.4], [-0.93, 4.4, 47.41], [-0.13, 4.66, 45.9], [-3.65, 1.97, 45.9], [-10.74, 0.99, 45.9], [-4.21, 3.67, 45.9], [-0.93, 4.4, 44.38], [-2.85, 1.68, 44.39], [-0.65, 2.16, 43.27], [-3.1, 4.86, 43.29], [-1.82, 0.69, 42.01], [-1.95, 3.37, 42.01], [-10.32, 3.37, 42.01], [-4.61, 0.69, 42.01], [-0.3, 4.86, 40.73], [-3.44, 2.16, 40.75], [-0.27, 1.74, 39.7], [-3.5, 4.49, 39.76], [-2.96, 4.6, 38.12], [-0.84, 1.9, 38.08], [-2.29, 0.84, 37.78], [-1.54, 3.53, 37.81], [-4.23, 4.07, 37.06], [-10.82, 1.45, 36.91], [-3.66, 2.17, 35.57], [-0.13, 4.86, 35.45], [-4.0, 0.29, 34.72], [-10.82, 3.05, 34.51]], "relaxed_positions_A": [[-6.51, 5.16, 6.79], [-6.52, 2.14, 6.81], [-4.66, 0.96, 8.41], [-4.65, 3.65, 9.4], [-6.52, 0.96, 10.38], [-6.52, 3.65, 11.37], [-4.65, 2.45, 12.97], [-4.65, 4.82, 13.0], [-6.52, 1.01, 16.21], [-6.52, 3.38, 16.24], [-4.65, 2.18, 17.84], [-4.65, 4.88, 18.82], [-6.52, 2.18, 19.81], [-6.52, 4.88, 20.79], [-4.65, 3.68, 22.38], [-4.65, 0.67, 22.42], [-6.52, 2.24, 25.63], [-6.52, 4.61, 25.66], [-4.65, 3.42, 27.26], [-4.65, 0.73, 28.22], [-6.52, 3.41, 29.22], [-6.51, 0.73, 30.19], [-4.68, 4.9, 31.77], [-4.62, 1.88, 31.8], [-2.79, 5.16, 6.79], [-2.8, 2.14, 6.81], [-0.93, 0.96, 8.41], [-0.93, 3.65, 9.4], [-2.79, 0.96, 10.38], [-2.79, 3.65, 11.37], [-0.93, 2.45, 12.97], [-0.93, 4.82, 13.0], [-2.79, 1.01, 16.21], [-2.79, 3.38, 16.24], [-0.93, 2.18, 17.84], [-0.93, 4.88, 18.82], [-2.79, 2.18, 19.81], [-2.79, 4.88, 20.79], [-0.93, 3.68, 22.38], [-0.93, 0.67, 22.42], [-2.79, 2.24, 25.63], [-2.79, 4.61, 25.66], [-0.93, 3.42, 27.26], [-0.92, 0.72, 28.25], [-2.79, 3.41, 29.22], [-2.8, 0.71, 30.19], [-0.94, 4.98, 31.95], [-0.95, 1.96, 31.74], [-10.24, 5.16, 6.79], [-10.24, 2.14, 6.81], [-8.38, 0.96, 8.41], [-8.38, 3.65, 9.4], [-10.24, 0.96, 10.38], [-10.24, 3.65, 11.37], [-8.38, 2.45, 12.97], [-8.38, 4.82, 13.0], [-10.24, 1.01, 16.21], [-10.24, 3.38, 16.24], [-8.38, 2.18, 17.84], [-8.38, 4.88, 18.82], [-10.24, 2.18, 19.81], [-10.24, 4.88, 20.79], [-8.38, 3.68, 22.38], [-8.38, 0.67, 22.42], [-10.24, 2.24, 25.63], [-10.24, 4.61, 25.66], [-8.38, 3.42, 27.26], [-8.39, 0.74, 28.24], [-10.24, 3.42, 29.24], [-10.24, 0.73, 30.23], [-8.36, 4.89, 31.76], [-8.36, 1.87, 31.91], [-5.28, 3.04, 57.16], [-9.68, 0.35, 57.16], [-5.7, 4.86, 56.25], [-9.26, 2.17, 56.24], [-5.22, 1.43, 54.78], [-9.77, 4.11, 54.77], [-8.54, 4.59, 53.64], [-6.43, 1.9, 53.64], [-7.88, 0.84, 53.91], [-7.1, 3.53, 53.9], [-9.12, 4.45, 52.01], [-5.84, 1.75, 52.01], [-9.03, 2.16, 51.0], [-5.9, 4.86, 51.02], [-10.2, 0.69, 49.74], [-4.75, 3.37, 49.74], [-7.54, 3.37, 49.74], [-7.41, 0.69, 49.74], [-8.69, 4.86, 48.46], [-6.24, 2.16, 48.48], [-8.43, 1.68, 47.36], [-6.52, 4.39, 47.37], [-5.72, 4.66, 45.85], [-9.24, 1.97, 45.85], [-5.16, 0.99, 45.85], [-9.8, 3.67, 45.85], [-6.52, 4.39, 44.34], [-8.44, 1.68, 44.34], [-6.24, 2.16, 43.23], [-8.69, 4.86, 43.24], [-7.41, 0.69, 41.96], [-7.54, 3.37, 41.97], [-4.75, 3.37, 41.96], [-10.2, 0.69, 41.97], [-5.89, 4.86, 40.69], [-9.03, 2.16, 40.7], [-5.9, 1.81, 39.75], [-9.1, 4.49, 39.72], [-8.56, 4.61, 38.07], [-6.43, 1.92, 38.1], [-7.85, 0.85, 37.78], [-7.12, 3.54, 37.78], [-9.79, 4.11, 36.96], [-5.16, 1.39, 37.04], [-9.23, 2.19, 35.46], [-5.72, 4.87, 35.54], [-9.66, 0.34, 34.6], [-5.37, 2.98, 34.72], [-10.87, 3.04, 57.16], [-4.1, 0.35, 57.16], [-0.12, 4.86, 56.25], [-3.68, 2.17, 56.24], [-10.8, 1.43, 54.78], [-4.18, 4.11, 54.77], [-2.96, 4.59, 53.64], [-0.85, 1.9, 53.64], [-2.29, 0.84, 53.91], [-1.52, 3.53, 53.9], [-3.54, 4.45, 52.01], [-0.26, 1.75, 52.01], [-3.45, 2.16, 51.0], [-0.31, 4.86, 51.02], [-4.62, 0.69, 49.74], [-10.34, 3.37, 49.74], [-1.95, 3.37, 49.74], [-1.83, 0.69, 49.74], [-3.1, 4.86, 48.46], [-0.65, 2.16, 48.48], [-2.85, 1.68, 47.36], [-0.94, 4.39, 47.37], [-0.14, 4.66, 45.85], [-3.65, 1.97, 45.85], [-10.75, 0.99, 45.85], [-4.22, 3.67, 45.85], [-0.93, 4.39, 44.34], [-2.86, 1.68, 44.34], [-0.65, 2.16, 43.23], [-3.1, 4.86, 43.24], [-1.83, 0.69, 41.96], [-1.96, 3.37, 41.97], [-10.33, 3.37, 41.96], [-4.62, 0.69, 41.97], [-0.31, 4.86, 40.69], [-3.44, 2.16, 40.7], [-0.29, 1.78, 39.71], [-3.49, 4.52, 39.76], [-2.97, 4.61, 38.1], [-0.84, 1.92, 38.07], [-2.28, 0.85, 37.77], [-1.54, 3.54, 37.8], [-4.25, 4.07, 37.06], [-10.79, 1.44, 36.94], [-3.66, 2.19, 35.55], [-0.14, 4.87, 35.44], [-4.0, 0.29, 34.74], [-10.86, 3.03, 34.56]], "largest_force_eV_per_A": 0.047}, "notes_on_the_results": {"warnings": ["Bi₂GeO₅'s bare levels, and so the dipole, are those of its partly filled plane, and may be far from a real surface's. So may the line-up, where the crystals hardly bond.", "In the joined cell, through much of the slab of Bi₂GeO₅, some distances between neighbours have changed by about 0.4 Å beyond any strain, so it may no longer have the structure that is named.", "The comparison with measurements had no search of the whole zone, and took every spin–orbit shift from r²SCAN, so it doesn't test how the edges of Bi₂GeO₅ are found here."]}, "run_times": ["structure search with the learned potential PET-MAD and D3 (168 atoms): 572 s on 16 vCPUs (AMD EPYC).", "r²SCAN+rVV10 potentials and edges of a bulk crystal in our DFT code, 2 runs (8 to 16 atoms): 6 to 19 s each on 16 vCPUs (AMD EPYC).", "HSE06 band edges of a bulk crystal in our DFT code, 2 runs (8 to 16 atoms): 15 to 34 s each on 16 vCPUs (AMD EPYC, Intel Xeon).", "r²SCAN+rVV10 relaxation of a slab in our DFT code, 3 runs (72 to 168 atoms): 136 to 1,931 s each on 16 vCPUs (AMD EPYC, Intel Xeon).", "r²SCAN+rVV10 single point of a slab in our DFT code, 3 runs (72 to 168 atoms): 38 to 419 s each on 16 vCPUs (AMD EPYC, Intel Xeon).", "HSE06 band edges of HfSe₃, at listed points and over the zone, in our DFT code (8 atoms): 24 s on 16 vCPUs (AMD EPYC).", "HSE06 band edges of Bi₂GeO₅, at listed points and over the zone, in our DFT code (16 atoms): 24 s on 16 vCPUs (Intel Xeon).", "HSE06 band edges of Bi₂GeO₅ over the zone, without and with spin–orbit coupling, each started from r²SCAN, in our DFT code (16 atoms): 368 s on 16 vCPUs (Intel Xeon)."]}